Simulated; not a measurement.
{"series": "Adsorption of SiMe2(NMe2)2 on fluorinated crystalline oxides", "what_changes": "the oxide", "about": "These values are gathered from the members' own records, and the series may have further members that aren't given here. A pair of members is compared in the methods that have both. The methods disagree on it if two put it in opposite orders, each by more than any stated margin, and it's otherwise too close to tell if one is within that margin. Signs are counted likewise. A percentage is null where the mean size is within the margin. Agreement between methods doesn't show that they're right.", "quantities": [{"quantity": "adsorption energy, in eV", "methods_and_checks": ["Plane-wave PAW DFT, with one adsorbate in a periodic slab's cell. A learned potential proposed the poses, r²SCAN+rVV10 relaxed the best, and the other functionals took its lowest structure, which they relaxed again on metals and left as it was elsewhere, so another form may be lower in them. Each value is for the lowest structure found in which the adsorbate stays whole, counted from the clean slab and the free adsorbate, and is negative for binding. A member that reacted in every start, or in effect in its lowest structure, is missing. Reactions weren't searched for and no barrier was calculated, so a member with no remark on a lower product may be only metastable too. Members can also differ in their cell, as each one's coverage shows, and unlike surfaces in their slab's thickness and in how fully they're ended."], "members": [{"member": "fluorinated α-Al₂O₃(0001), with 15.3 bridging F per nm²", "note": "0.7 per nm²; no bond to the surface; its class is unchecked against measurements", "r²SCAN+rVV10": -0.47, "rev-vdW-DF2": -0.39, "RPBE-D3": -0.48, "HSE06-D3": -0.55, "ωB97M-V": -0.53}, {"member": "α-cristobalite SiO₂(101) with 4.9 F per nm²", "note": "0.6 per nm²; N bonded to the surface's Si at 2.04 Å; its class is unchecked against measurements", "r²SCAN+rVV10": -0.59, "rev-vdW-DF2": -0.46, "RPBE-D3": -0.39, "HSE06-D3": -0.5, "ωB97M-V": -0.67}, {"member": "fluorinated anatase TiO₂(101), with 5.2 terminal F and 5.2 bridging F per nm²", "note": "0.9 per nm²; no bond to the surface; its class is unchecked against measurements; its own record has a doubt", "r²SCAN+rVV10": -1.05, "rev-vdW-DF2": -1.02, "RPBE-D3": -1.07, "HSE06-D3": -0.71}, {"member": "fluorinated wurtzite ZnO(10-10), with 11.9 F per nm²", "note": "0.7 per nm²; N bonded to the surface's Zn at 2.10 Å, with 1 Zn–O bond of the slab opened; counted from a metastable form of the clean slab; its class is unchecked against measurements", "r²SCAN+rVV10": -1.74, "rev-vdW-DF2": -1.51, "RPBE-D3": -1.52, "HSE06-D3": -1.61, "ωB97M-V": -1.7}, {"member": "fluorinated β-Ga₂O₃(010), with 2.9 terminal F and 8.7 bridging F per nm²", "note": "0.7 per nm²; N bonded to the surface's Ga at 2.06 Å; counted from a metastable form of the clean slab; its class is unchecked against measurements", "r²SCAN+rVV10": -2.47, "rev-vdW-DF2": -2.06, "RPBE-D3": -1.79, "HSE06-D3": -2.22, "ωB97M-V": -2.52}, {"member": "fluorinated bixbyite Y₂O₃(111), with 3.1 bridging F per nm²", "note": "0.5 per nm²; N bonded to the surface's Y at 2.76 Å; its class is unchecked against measurements", "r²SCAN+rVV10": -1.36, "rev-vdW-DF2": -1.07, "RPBE-D3": -1.19, "HSE06-D3": -1.5, "ωB97M-V": -1.48}, {"member": "fluorinated monoclinic ZrO₂(-111), with 18.0 F per nm²", "note": "0.8 per nm²; N bonded to the surface's Zr at 2.37 Å, with 2 Zr–O and 4 Zr–F bonds of the slab opened; counted from a metastable form of the clean slab; its class is unchecked against measurements", "r²SCAN+rVV10": -1.81, "rev-vdW-DF2": -1.82, "RPBE-D3": -2.08, "HSE06-D3": -1.98, "ωB97M-V": -1.89}, {"member": "fluorinated bixbyite In₂O₃(111), with 3.4 bridging F per nm²", "note": "0.6 per nm²; N partly bonded to the surface's In at 2.54 Å, with 1 In–F bond of the slab opened; its class is unchecked against measurements", "r²SCAN+rVV10": -1.53, "rev-vdW-DF2": -1.11, "RPBE-D3": -1.03, "HSE06-D3": -1.43, "ωB97M-V": -1.59}, {"member": "fluorinated rutile SnO₂(110), with 4.7 terminal F and 4.7 bridging F per nm²", "note": "0.8 per nm²; no bond to the surface; on a denser k-mesh than usual; this state may have a partly filled band, so its energy may depend more than usual on the coverage; its class is unchecked against measurements; its own record has a doubt", "r²SCAN+rVV10": -1.63, "rev-vdW-DF2": -1.88, "RPBE-D3": -1.81}, {"member": "fluorinated monoclinic HfO₂(-111), with 18.3 F per nm²", "note": "0.8 per nm²; N bonded to the surface's Hf at 2.34 Å, with 2 Hf–O and 4 Hf–F bonds of the slab opened; counted from a metastable form of the clean slab; its class is unchecked against measurements", "r²SCAN+rVV10": -1.82, "rev-vdW-DF2": -1.84, "RPBE-D3": -2.27, "HSE06-D3": -2.05, "ωB97M-V": -1.87}], "agreement": {"margin": 0.05, "all methods": {"on_each_member's_sign": {"agree": 10, "disagree": 0}, "on_each_pair's_order": {"agree": 34, "disagree": 6, "too_close_to_tell": 5}}, "rev-vdW-DF2 against r²SCAN+rVV10": {"on_each_member's_sign": {"agree": 10, "disagree": 0}, "on_each_pair's_order": {"agree": 39, "disagree": 2, "too_close_to_tell": 4}, "mean_difference": 0.131, "mean_absolute_difference_as_percent_of_the_mean_size": 12.9, "mean_absolute_difference_in_changes_between_members_as_percent_of_their_mean_size": 35.4}, "RPBE-D3 against r²SCAN+rVV10": {"on_each_member's_sign": {"agree": 10, "disagree": 0}, "on_each_pair's_order": {"agree": 37, "disagree": 5, "too_close_to_tell": 3}, "mean_difference": 0.084, "mean_absolute_difference_as_percent_of_the_mean_size": 18.7, "mean_absolute_difference_in_changes_between_members_as_percent_of_their_mean_size": 58.1}, "HSE06-D3 against r²SCAN+rVV10": {"on_each_member's_sign": {"agree": 9, "disagree": 0}, "on_each_pair's_order": {"agree": 33, "disagree": 1, "too_close_to_tell": 2}, "mean_difference": 0.0322, "mean_absolute_difference_as_percent_of_the_mean_size": 11.9, "mean_absolute_difference_in_changes_between_members_as_percent_of_their_mean_size": 31.3}, "ωB97M-V against r²SCAN+rVV10": {"on_each_member's_sign": {"agree": 8, "disagree": 0}, "on_each_pair's_order": {"agree": 27, "disagree": 0, "too_close_to_tell": 1}, "mean_difference": -0.0575, "mean_absolute_difference_as_percent_of_the_mean_size": 4.6, "mean_absolute_difference_in_changes_between_members_as_percent_of_their_mean_size": 6.3}}}]}